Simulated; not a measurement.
{"subject": "Segregation of B to the Σ19 (331)[1-10] symmetric tilt boundary of Cu (fcc)", "series": ["Guests at the Σ19 (331)[1-10] symmetric tilt boundary of Cu (fcc), in which the guest changes", "B at the grain boundaries of Cu (fcc), in which the boundary changes", "B at the Σ19 (331)[1-10] symmetric tilt boundary of fcc metals, in which the host changes"], "method": "Plane-wave PAW r²SCAN, at a cutoff of 450 eV, with no spin–orbit coupling, zero-point energy or entropy. The periodic cell has 224 sites and one guest for every 1.11 nm² of the boundary, 10.1 Å from its images. Its size is fixed, and its second boundary, whose atoms are held, is 11.7 Å away. The learned potential PET-MAD proposed forms at the boundary from 66 starts. r²SCAN relaxed 7 of those forms, mostly the likeliest to be lowest. The perfect crystal, in a cell of 108 sites, was searched likewise. The starts had the guest both on sites and in holes, and an atom that it replaces goes to the perfect crystal. A guest beside a vacancy wasn't tried, and a large one may lie lower there. Relaxations ran to 0.015 eV/Å, looser than the program's default, on 4 k-points with a Gaussian smearing of 0.25 eV. Each energy is a single point on 24 k-points, at a smearing of 0.15 eV, with a search for lower electronic states, extrapolated to no smearing. In those the program solves a few k-points and interpolates to the rest, which isn't its default, and the search's trials take a coarser mesh. The other cells' meshes are about as dense. The other methods are such single points on r²SCAN's lowest structures, scaled to their own volume of Cu: PBEsol (360 eV, lengths × 0.9964) and RPBE (360 eV, lengths × 1.0269). Neighbours are an element's atoms up to 1.25 times as far as its nearest. A segregation energy is a form's energy less that of the guest's lowest form in the perfect crystal, so a negative one means that the boundary binds it. Whether the guest would dissolve or precipitate isn't tested.", "known_errors": "In our tests on 14 cases in metals, twice the area moved the lowest segregation energy by 0.04 eV on average (6% of the mean size, and at most 0.20 eV), and the change in the work of separation by 0.05 eV on average (5% of the mean size, and at most 0.39 eV). Harder searches on other potentials found a form over 0.05 eV lower, in the bulk or at the boundary, in none of 40 random cases, and on the faces in 1 of 40.", "lab_check": "This sort missed its lab check, of segregation energies in metals. Differences between guests' enthalpies in one metal were off by 0.43 eV, or 139% of their measured size. The median of three of our higher-energy boundaries stood for a polycrystal. Ours is the lowest site's energy at 0 K, while a measurement is made hot, and averages over many sites.", "clean_boundary": {"method": "r²SCAN", "crystal": "fcc", "sigma": 19, "disorientation_deg": 26.53, "energy_J_m2": 0.893, "excess_volume_A": 0.22, "work_of_separation_J_m2": 2.73, "roomiest_hole_radius_A": 2.01, "roomiest_hole_radius_in_the_bulk_A": 1.79, "repeat_in_coincidence_cells": 2, "found_by": "A search of 4,883 trials on interatomic potentials, ranked by the learned PET-MAD, varied the grains' slide, the boundary's number of atoms and its repeat, at the crystal's composition. r²SCAN relaxed the lowest candidates, and this is the lowest of those that ended soundly, or the simplest that ties with it. Another form lies within 3% of its energy."}, "in_the_perfect_crystal": [{"form": "interstitial", "r²SCAN": {"nearest_site_of_the_clean_cell_A": 1.79, "guest_to_neighbours_A": {"Cu": [1.94, 1.94, 1.94, 1.94, 1.94, 1.94]}, "guest_Voronoi_volume_A3": 7.3, "largest_move_of_the_host_A": 0.15, "guest_Bader_charge_e": -0.25}}, {"form": "in place of Cu", "r²SCAN": {"site_without_the_guest": {"neighbours": "12 Cu at a mean 2.53 Å", "Voronoi_volume_A3": 11.4}, "guest_to_neighbours_A": {"Cu": [2.45, 2.45, 2.45, 2.46, 2.46, 2.46, 2.47, 2.47, 2.47, 2.47, 2.47, 2.48]}, "guest_Voronoi_volume_A3": 10.6, "largest_move_of_the_host_A": 0.07, "guest_Bader_charge_e": -0.37, "above_the_lowest_eV": 0.14}}], "at_the_boundary": [{"form": "interstitial, on the plane", "such_places_per_nm2": 7.18, "r²SCAN": {"nearest_site_of_the_clean_cell_A": 1.93, "guest_to_neighbours_A": {"Cu": [2.05, 2.11, 2.11, 2.12, 2.16, 2.16, 2.17, 2.17]}, "guest_Voronoi_volume_A3": 8.3, "largest_move_of_the_host_A": 0.12, "guest_Bader_charge_e": -0.35, "segregation_energy_eV": -1.63}}, {"form": "interstitial, on the plane", "such_places_per_nm2": 7.18, "r²SCAN": {"nearest_site_of_the_clean_cell_A": 1.57, "guest_to_neighbours_A": {"Cu": [1.96, 1.99, 2.03, 2.15, 2.18, 2.2, 2.23]}, "guest_Voronoi_volume_A3": 9.1, "largest_move_of_the_host_A": 0.39, "guest_Bader_charge_e": -0.26, "segregation_energy_eV": -1.13}}, {"form": "in place of Cu, 0.9 Å from the plane", "such_places_per_nm2": 7.18, "r²SCAN": {"site_without_the_guest": {"neighbours": "10 Cu at a mean 2.48 Å", "Voronoi_volume_A3": 11.9}, "guest_to_neighbours_A": {"Cu": [2.17, 2.19, 2.27, 2.28, 2.32, 2.32, 2.32, 2.38, 2.5, 2.7]}, "guest_Voronoi_volume_A3": 9.8, "largest_move_of_the_host_A": 0.33, "guest_Bader_charge_e": -0.37, "segregation_energy_eV": -0.58}}, {"form": "near a site of Cu, whose atom it has pushed into a hole, 1.0 Å from the plane", "such_places_per_nm2": 7.18, "r²SCAN": {"site_without_the_guest": {"neighbours": "11 Cu at a mean 2.56 Å", "Voronoi_volume_A3": 12.4}, "guest_off_that_site_A": 1.01, "guest_to_neighbours_A": {"Cu": [1.97, 1.98, 1.98, 2.09, 2.09, 2.17, 2.17]}, "guest_Voronoi_volume_A3": 8.0, "largest_move_of_the_host_but_for_the_pushed_atom_A": 1.25, "guest_Bader_charge_e": -0.3, "segregation_energy_eV": -0.57}}, {"form": "interstitial, 0.8 Å from the plane", "such_places_per_nm2": 14.35, "r²SCAN": {"nearest_site_of_the_clean_cell_A": 1.47, "guest_to_neighbours_A": {"Cu": [1.97, 1.98, 2.02, 2.11, 2.12, 2.13, 2.23]}, "guest_Voronoi_volume_A3": 8.2, "largest_move_of_the_host_A": 0.65, "guest_Bader_charge_e": -0.29, "segregation_energy_eV": -0.52}}, {"form": "near a site of Cu, whose atom it has pushed into a hole, 2.3 Å from the plane", "such_places_per_nm2": 7.18, "r²SCAN": {"site_without_the_guest": {"neighbours": "10 Cu at a mean 2.51 Å", "Voronoi_volume_A3": 12.4}, "guest_off_that_site_A": 0.71, "guest_to_neighbours_A": {"Cu": [2.01, 2.03, 2.11, 2.14, 2.15, 2.27, 2.35]}, "guest_Voronoi_volume_A3": 8.8, "largest_move_of_the_host_but_for_the_pushed_atom_A": 0.4, "guest_Bader_charge_e": -0.29, "segregation_energy_eV": -0.49}}], "lowest_form": {"segregation_energy_eV": {"r²SCAN": -1.63, "PBEsol": -1.68, "RPBE": -1.29}, "agreement": "The methods agree on the sign. In r²SCAN, PBEsol and RPBE the boundary binds the guest. They span 0.39 eV, or 23% of the largest."}, "cohesion": {"method": "The cell is parted at the weakest cut that was found for the clean boundary (others may be as weak) by 13 Å of vacuum, with a dipole correction, and relaxed. The change in the work of separation is the guest's energy on the faces less that in its lowest form at the boundary (Rice and Wang's measure), so a positive one strengthens it and a negative one embrittles it. This is ideal brittle parting, with no plasticity, and it matters only as far as the guest gathers there. r²SCAN relaxed 8 of the potential's forms on the faces.", "lab_check": "This sort passed its lab check, of the sign of a guest's effect on cohesion in metals. Most of those measurements are loose, and the size of the change is unchecked.", "with_the_guest_in_its_lowest_form_on_or_just_under_either_face": {"form": "added, 0.3 Å beneath the outermost plane of a face, on a site of Cu, whose atom it has pushed out", "r²SCAN": {"site_without_the_guest": {"neighbours": "7 Cu at a mean 2.48 Å"}, "guest_off_that_site_A": 0.45, "guest_to_neighbours_A": {"Cu": [1.96, 2.1, 2.1, 2.1, 2.28, 2.29]}, "largest_move_of_the_host_but_for_the_pushed_atom_A": 0.31, "guest_Bader_charge_e": -0.27, "change_in_work_function_eV": -0.03, "segregation_energy_eV": -0.71}, "change_in_work_of_separation_eV_per_guest": {"r²SCAN": 0.92, "PBEsol": 0.97, "RPBE": 0.88}, "at_this_coverage": {"r²SCAN": {"J_m2": 0.13, "percent_of_the_clean_work": 4.8}}, "agreement": "The methods agree on the sign. In r²SCAN, PBEsol and RPBE it raises the work of separation of the boundary. They span 0.09 eV, or 9% of the largest."}, "with_the_guest_left_where_that_cut_finds_it": {"form": "added, 0.2 Å beyond the outermost plane of a face", "r²SCAN": {"guest_to_neighbours_A": {"Cu": [1.98, 2.07, 2.07, 2.07, 2.07]}, "largest_move_of_the_host_A": 0.24, "guest_Bader_charge_e": -0.27, "change_in_work_function_eV": 0.14, "segregation_energy_eV": -0.7}, "change_in_work_of_separation_eV_per_guest": {"r²SCAN": 0.93, "PBEsol": 1.01, "RPBE": 0.91}, "at_this_coverage": {"r²SCAN": {"J_m2": 0.13, "percent_of_the_clean_work": 4.9}}, "agreement": "The methods agree on the sign. In r²SCAN, PBEsol and RPBE it raises the work of this parting, which isn't the easiest. They span 0.10 eV, or 10% of the largest."}}, "structure": {"about": "The lowest form at the boundary, relaxed in r²SCAN, in Å, from the guest outwards. The boundary is normal to z.", "cell": [[10.113, 0.0, 0.0], [5.057, 11.021, 0.0], [0.0, 0.0, 23.415]], "atoms": "B 0.00 0.00 0.00; Cu 0.00 -0.47 2.00; Cu 1.28 -0.18 -1.67; Cu -1.28 -0.18 -1.67; Cu 0.00 1.86 -1.01; Cu 1.26 -1.74 0.18; Cu -1.26 -1.74 0.18; Cu -1.27 1.42 1.04; Cu 1.27 1.42 1.04; Cu 2.55 -0.46 1.92; Cu -2.56 -0.46 1.92; Cu 0.00 -2.35 -2.24; Cu 2.54 1.86 -0.99; Cu -2.55 1.86 -0.99; Cu 0.00 1.16 -3.40; Cu 0.00 -3.67 1.23; Cu -1.27 1.13 3.48; Cu 1.27 1.13 3.48; Cu 1.27 -2.36 2.86; Cu -1.27 -2.36 2.86; Cu 1.26 3.73 0.08; Cu -1.28 3.73 0.08; Cu 0.00 3.18 2.43; Cu 2.53 -2.33 -2.21; Cu -2.54 -2.33 -2.21; Cu 3.79 -0.18 -1.63; Cu -3.80 -0.18 -1.63; Cu 3.79 -1.78 0.16; Cu -3.80 -1.78 0.16; Cu 3.80 1.45 1.05; Cu -3.80 1.45 1.05; Cu 1.26 3.18 -2.61; Cu -1.27 3.18 -2.61; Cu 1.26 -4.04 -0.81; Cu -1.27 -4.04 -0.81; Cu 1.26 -0.93 -4.03; Cu -1.27 -0.93 -4.03; Cu 2.53 1.16 -3.38; Cu -2.54 1.16 -3.38; Cu 0.00 -0.89 4.44; Cu 2.52 -3.66 1.22; Cu -2.53 -3.66 1.22; Cu 2.52 3.17 2.43; Cu -2.53 3.17 2.42; Cu 2.52 -0.88 4.42; Cu -2.53 -0.88 4.41; Cu 3.79 1.12 3.47; Cu -3.80 1.12 3.46; Cu 3.79 -2.35 2.84; Cu -3.80 -2.35 2.84; Cu -0.01 5.04 -1.64; Cu 3.79 3.74 0.08; Cu -5.06 -0.46 1.89; Cu 5.05 1.84 -0.99; Cu 3.79 -0.94 -4.00; Cu 3.79 3.19 -2.60; Cu -3.80 -0.94 -4.00; Cu 1.26 -4.40 -3.22; Cu -1.27 -4.40 -3.22; Cu -3.80 -4.06 -0.81; Cu 0.00 -2.95 -4.81; Cu 0.00 2.56 5.05; Cu 0.00 -4.38 3.61; Cu 1.26 5.33 1.86; Cu -1.27 5.33 1.85; Cu 0.00 0.56 -5.76; Cu 1.26 2.62 -5.04; Cu -1.27 2.62 -5.04; Cu 2.53 5.06 -1.64; Cu -2.54 5.06 -1.64; Cu -5.06 -2.33 -2.20; Cu -1.27 0.55 5.99; Cu 1.26 0.55 5.99; Cu 1.26 -2.91 5.28; Cu -1.27 -2.91 5.28; Cu 2.53 -2.96 -4.81; Cu 5.05 1.16 -3.37; Cu -2.53 -2.96 -4.81; Cu -2.53 2.56 5.05; Cu 2.53 2.56 5.05; Cu 2.53 -4.37 3.61; Cu -2.53 -4.37 3.61; Cu 0.00 4.63 -4.17; Cu 2.53 0.56 -5.75; Cu -2.53 0.56 -5.75; Cu 1.26 4.56 4.24; Cu -1.27 4.56 4.24; Cu -5.06 -3.67 1.22; Cu 5.05 3.19 2.44; Cu -3.80 -4.40 -3.22; Cu 2.53 4.64 -4.17; Cu -2.53 4.64 -4.17; Cu 1.26 -1.51 -6.46; Cu -1.27 -1.51 -6.46; Cu -5.06 -0.88 4.40; Cu 3.79 5.33 1.86; Cu 3.79 2.62 -5.03; Cu -3.80 2.62 -5.03; Cu 0.00 -1.46 6.92; Cu 3.79 0.55 5.98; Cu -3.80 0.55 5.98; Cu -3.80 -2.90 5.27; Cu 3.79 4.56 4.24; Cu 6.31 3.74 0.08; Cu 5.05 5.07 -1.64; Cu 2.52 -1.45 6.91; Cu -2.53 -1.45 6.91; Cu 6.31 3.19 -2.60; Cu -6.33 -4.06 -0.81; Cu -5.06 -2.95 -4.80; Cu 5.05 2.56 5.04; Cu -5.06 -4.37 3.60; Cu 3.79 -1.51 -6.45; Cu -3.79 -1.51 -6.44; Cu 5.05 0.56 -5.73; Cu 1.26 -4.96 -5.74; Cu -1.27 -4.96 -5.74; Cu 0.00 -4.97 5.98; Cu 0.00 1.99 7.55; Cu 0.00 4.06 -6.68; Cu 1.26 2.05 -7.48; Cu -1.27 2.05 -7.48; Cu 1.26 4.00 6.69; Cu -1.27 4.00 6.69; Cu 5.05 4.64 -4.17; Cu 0.00 -0.04 -8.11; Cu 0.00 -3.53 -7.31; Cu 2.53 -4.96 5.98; Cu -2.53 -4.96 5.98; Cu 2.53 1.98 7.55; Cu -2.53 1.99 7.55; Cu 2.53 4.06 -6.68; Cu -2.53 4.06 -6.68; Cu -6.32 -4.40 -3.22; Cu 6.32 5.33 1.86; Cu -3.80 -4.96 -5.74; Cu 2.52 -0.04 -8.11; Cu -2.53 -0.04 -8.11; Cu 2.52 -3.53 -7.31; Cu -2.53 -3.53 -7.31; Cu 1.26 -3.47 7.72; Cu -1.27 -3.47 7.72; Cu 1.26 -0.01 8.49; Cu -1.27 -0.01 8.49; Cu 3.79 2.05 -7.48; Cu -3.80 2.05 -7.48; Cu 3.79 4.00 6.69; Cu -5.06 -1.45 6.91; Cu -6.32 -2.90 5.27; Cu 6.32 4.56 4.24; Cu 1.26 -2.07 -8.88; Cu -1.27 -2.07 -8.88; Cu -3.80 -3.47 7.71; Cu -5.06 -4.96 5.97; Cu 5.05 1.98 7.55; Cu 3.79 -0.01 8.49; Cu -3.80 -0.01 8.49; Cu 5.05 4.06 -6.68; Cu -5.06 -0.04 -8.11; Cu -5.06 -3.52 -7.31; Cu 0.00 -2.08 9.52; Cu 1.26 3.44 9.11; Cu -1.27 3.44 9.11; Cu 3.79 -2.07 -8.87; Cu -3.80 -2.07 -8.87; Cu -6.32 -4.96 -5.74; Cu 0.00 3.43 -9.28; Cu 0.00 5.47 8.34; Cu 1.26 5.50 -8.25; Cu -1.27 5.50 -8.25; Cu 1.26 1.29 -9.86; Cu -1.27 1.29 -9.86; Cu 6.32 4.00 6.68; Cu 2.52 -2.08 9.51; Cu -2.53 -2.08 9.51; Cu 0.00 1.57 10.06; Cu -2.53 3.43 -9.28; Cu 2.53 3.43 -9.28; Cu 2.53 5.47 8.34; Cu -2.53 5.47 8.34; Cu 3.79 3.44 9.11; Cu 2.53 1.57 10.06; Cu -2.53 1.57 10.06; Cu 0.00 -0.74 -10.49; Cu -6.32 -3.47 7.71; Cu 0.00 -3.95 -9.83; Cu 3.79 5.50 -8.25; Cu 3.79 1.29 -9.86; Cu -3.79 1.29 -9.86; Cu 2.53 -0.74 -10.49; Cu -2.53 -0.74 -10.49; Cu 2.53 -3.95 -9.83; Cu -2.53 -3.95 -9.83; Cu -5.06 -2.08 9.52; Cu 1.26 -0.34 10.90; Cu -1.27 -0.34 10.90; Cu 1.26 -4.22 10.09; Cu -1.27 -4.22 10.09; Cu 5.05 3.43 -9.28; Cu 5.05 5.47 8.35; Cu 5.05 1.57 10.06; Cu 3.79 -0.34 10.90; Cu -3.79 -0.34 10.90; Cu -3.79 -4.22 10.09; Cu 6.32 3.44 9.11; Cu -5.06 -0.74 -10.49; Cu -5.06 -3.95 -9.83; Cu 0.00 4.77 10.72; Cu 6.32 5.50 -8.25; Cu 1.26 -2.63 -11.55; Cu -1.27 -2.63 -11.55; Cu 1.26 5.17 -10.67; Cu -1.27 5.17 -10.67; Cu 2.53 4.77 10.72; Cu -2.53 4.77 10.72; Cu 1.26 2.88 -11.63; Cu -1.27 2.88 -11.63; Cu 3.79 -2.63 -11.55; Cu -3.79 -2.63 -11.55; Cu 3.79 5.17 -10.67; Cu 3.79 2.88 -11.63; Cu -6.32 -4.22 10.09; Cu 5.05 4.77 10.72; Cu 6.32 5.17 -10.67; Cu 6.32 2.88 -11.63"}, "run_times": ["relaxations with the learned potential PET-MAD, which propose the guest's sites, 4 runs (108 to 224 atoms): 211 to 970 s each on 16 vCPUs (AMD EPYC).", "r²SCAN relaxation, 5 runs (108 to 109 atoms): 95 to 264 s each on 8 vCPUs (AMD EPYC).", "r²SCAN single point, with a search for lower electronic states, in the DFT code (108 atoms): 354 s on 16 vCPUs (AMD EPYC).", "r²SCAN single point, with a search for lower electronic states, in the DFT code, 2 runs (109 to 224 atoms): 45 to 93 s each on one H200.", "r²SCAN single point, with a search for lower electronic states, in the DFT code, 9 runs (108 to 225 atoms): 37 to 91 s each on one H100.", "PBEsol stresses of the perfect crystal, for its lattice, in the DFT code (1 atoms): 4 s on 16 vCPUs (AMD EPYC).", "PBEsol single point, with a search for lower electronic states, in the DFT code, 2 runs (108 to 109 atoms): 319 to 553 s each on 8 vCPUs (AMD EPYC).", "RPBE stresses of the perfect crystal, for its lattice, in the DFT code (1 atoms): 5 s on 16 vCPUs (AMD EPYC).", "RPBE single point, with a search for lower electronic states, in the DFT code, 2 runs (108 to 109 atoms): 466 to 573 s each on 8 vCPUs (AMD EPYC).", "r²SCAN relaxation, 11 runs (224 to 225 atoms): 172 to 1,619 s each on 16 vCPUs (AMD EPYC, AMD EPYC 9755, Intel Xeon, Intel Xeon 6975P-C).", "r²SCAN single point, with a search for lower electronic states, in the DFT code (224 atoms): 1,087 s on 32 vCPUs (AMD EPYC).", "r²SCAN relaxation, 11 runs (224 to 225 atoms): 12 to 36 s each on one H100.", "PBEsol single point, with a search for lower electronic states, in the DFT code, 3 runs (225 atoms): 46 to 49 s each on one H100.", "PBEsol single point, with a search for lower electronic states, in the DFT code, 2 runs (224 atoms): 33 to 48 s each on one H200.", "RPBE single point, with a search for lower electronic states, in the DFT code, 3 runs (225 atoms): 34 to 48 s each on one H100.", "RPBE single point, with a search for lower electronic states, in the DFT code, 2 runs (224 atoms): 34 to 49 s each on one H200.", "r²SCAN relaxation (223 atoms): 434 s on 32 vCPUs (AMD EPYC 9755)."]}